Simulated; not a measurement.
{"material": "P6₃mc CdSe(10-10) on R3m Sb₂TeSe₂(0001)", "family": "junctions of semiconductors and insulators", "design": {"substrate": "Sb2TeSe2", "film": "CdSe", "fit": 1}, "method": "One abrupt interface between two stoichiometric slabs in vacuum, at 0 K, with the film strained to the substrate. Indices are on the axes of each space group's standard setting. Each crystal was relaxed beforehand in r²SCAN+rVV10 in VASP. The learned potential PET-MAD ranked its faces and endings, and with D3 chose the arrangement, and but for magnetic metals and some other magnets set the film's thinning and inner displacements and each slab's far face, which DFT holds as they are. r²SCAN+rVV10 in our DFT code (PAW, 480 eV, dipole correction) relaxed up to 6 Å on each side of the interface, and the same atoms of each slab alone, for up to three pairs of endings. The values are those of the pair with the highest work of separation less the cost of its two cuts, which is the potential's less what the bare slabs gain in DFT. Band edges are those of the unstrained bulk crystals in HSE06, plus any spin–orbit shift, lined up by the atoms' potentials in each slab's middle, and followed to the interface along any field there. The spin–orbit shifts of Sb₂TeSe₂ are HSE06's own, on that build. They're how far the whole zone's edges move, against the mean potential, when the coupling is turned on. The spin–orbit shifts of CdSe are from r²SCAN in VASP. A bare slab's levels follow its field only until a band edge reaches the Fermi level, but the dipole follows it all the way, as the joined cell's levels do.", "check_against_measurements": {"summary": "The valence offsets were compared with published measurements on 103 pairs, whatever face was measured, and the conduction offsets on 40, many of them derived from measured gaps. They were 0.91 and 0.93 eV off (root mean square). Half of the valence offsets were within 0.38 eV, but 19 missed by over 1 eV, and the worst by 3.9 eV. Sorted afterwards, those with a face that is said to be made neutral by a partly filled plane, or with a warning of a field, did no better than predicting no change, and those with a gap of over 6 eV were about 1.2 eV off. The work and the dipole are unchecked. About a fifth of the library was added after this comparison: most of its magnets, ordered alloys and semimetals, every crystal of over 24 atoms, and those with Pr, Nd or a noble gas.", "properties": {"valence offset": {"bar": "missed, with a mean error in a change of 0.92 eV, against a bar of 0.35 and 1.76 for predicting no change", "least_change_taken_as_resolved": "0.95 eV"}, "conduction offset": {"bar": "missed, with a mean error in a change of 0.70 eV, against a bar of 0.35 and 1.42 for predicting no change", "least_change_taken_as_resolved": "0.95 eV"}}}, "known_limit": "Our DFT code often warns that a k-mesh, which is shifted off Γ, lacks the crystal's symmetry. For 107 bulk crystals with that warning, the HSE06 gaps were within 0.1 eV of VASP's. Its effect on the slabs is untested.", "warnings": ["Nothing tests how far the two crystals would react in time, or whether this interface could be grown. Other faces, endings or oxygen contents can give very different values."], "caution": "Some of these results are doubtful; see the notes after them.", "substrate": {"formula": "Sb2TeSe2", "space_group": "R3m", "lattice_lengths_A": [4.113, 4.113, 29.757], "face": "(0001)", "cells_in_the_ending": 1, "outer_planes_before_relaxing": "Te, Sb at 1.8 Å", "on_the_relaxed_bare_face": "each element's outermost atom lies at a depth of 0.0 Å for Te, 1.8 Å for Sb and 3.6 Å for Se", "hse06_gap_eV": 0.33, "r2scan_rvv10_gap_without_spin_orbit_coupling_eV": 0.57, "spin_orbit_coupling_included": true, "bare_ionisation_energy_eV": null, "bare_electron_affinity_eV": null}, "film": {"formula": "CdSe", "space_group": "P6_3mc", "lattice_lengths_A": [4.328, 4.328, 7.049], "face": "(10-10)", "cells_in_the_ending": 1, "outer_planes_before_relaxing": "CdSe, CdSe at 1.2 Å", "on_the_relaxed_bare_face": "each element's outermost atom lies at a depth of 0.0 Å for Se and 0.9 Å for Cd", "note": "The lattice lengths are the unstrained crystal's, and the bare levels the strained film's.", "hse06_gap_eV": 1.46, "r2scan_rvv10_gap_without_spin_orbit_coupling_eV": 1.08, "spin_orbit_coupling_included": true, "bare_ionisation_energy_eV": 6.2, "bare_electron_affinity_eV": 4.75}, "fit": "1 cell of CdSe(10-10) on 2 of Sb₂TeSe₂(0001), with [1-210] along [1-210], in 29.3 Å² and 54 atoms; the film is strained by +1.1% and −5.0% in the plane and +2.3% along its normal", "values": {"valence_offset_eV": -0.57, "conduction_offset_eV": 0.55, "work_of_separation_J_per_m2": 0.31, "shortest_distance_across_A": 3.19, "interface_dipole_eV": 0.68, "alignment": "straddling (type I), with the lower conduction edge in Sb₂TeSe₂ and the higher valence edge in Sb₂TeSe₂"}, "standard_errors": {"valence_offset_eV": 0.2, "conduction_offset_eV": 0.2, "interface_dipole_eV": 0.2}, "definitions": {"valence_offset_eV": "The film's valence edge less the substrate's.", "conduction_offset_eV": "The film's conduction edge less the substrate's.", "work_of_separation_J_per_m2": "The energy to part the interface into two relaxed slabs, with the film still strained.", "shortest_distance_across_A": "The shortest distance between an atom of the substrate and one of the film.", "interface_dipole_eV": "How far joining raises the film's levels against the substrate's, from where a common vacuum level puts them.", "standard_errors": "Rough allowances for tied endings, a field in a slab, charge in r²SCAN's bands or a semimetal's gap on the k-mesh. They aren't statistical, and leave out the method's own error."}, "search": ["the learned potential PET-MAD, with D3's dispersion, relaxed 32 placings, and has a work of separation of 0.34 J/m² for this one", "Sb₂TeSe₂ ends, before relaxing and in one cell of its face, in Te, Sb at 1.8 Å", "CdSe ends, before relaxing and in one cell of its face, in CdSe, CdSe at 1.2 Å"], "other_endings": [], "bonding": "shortest distance across 3.19 Å (Cd–Te, the film's atom first); contacts within 1.17 times their covalent radii and 0.7 Å of both atoms' shortest: Cd–Te 3.4 per nm² at 3.19 Å", "structure": {"cell_A": [[4.113, 0.0, 0.0], [0.0, 7.125, 0.0], [0.0, 0.0, 64.0]], "symbols": "Se Sb Se Sb Te Se Sb Se Sb Te Se Sb Se Sb Te Se Sb Se Sb Te Se Sb Se Sb Te Se Sb Se Sb Te Cd Se Cd Se Cd Se Cd Se Cd Se Cd Se Cd Se Cd Se Cd Se Cd Se Cd Se Cd Se", "substrate_atoms": 30, "positions_from_the_learned_potential_A": [[0.01, 2.37, 6.81], [2.06, 3.56, 8.31], [2.06, 1.19, 10.14], [0.0, 2.37, 11.98], [0.0, 0.0, 13.75], [2.06, 1.19, 16.74], [4.11, 2.37, 18.25], [0.0, 0.0, 20.06], [2.06, 1.19, 21.9], [0.0, 2.37, 23.67], [0.0, 0.0, 26.66], [2.06, 1.19, 28.17], [4.11, 2.36, 29.94], [4.11, 7.12, 31.89], [2.05, 1.23, 33.64], [2.06, 5.94, 6.81], [0.0, 7.12, 8.31], [0.01, 4.75, 10.14], [2.06, 5.94, 11.98], [2.06, 3.56, 13.75], [0.0, 4.75, 16.74], [2.06, 5.94, 18.25], [2.06, 3.56, 20.06], [0.0, 4.75, 21.9], [2.06, 5.94, 23.67], [2.06, 3.56, 26.66], [4.11, 4.75, 28.17], [2.06, 5.95, 30.02], [2.05, 3.61, 31.82], [4.11, 4.73, 33.57], [2.07, 3.98, 56.27], [2.08, 1.64, 57.19], [0.02, 0.96, 55.74], [0.01, 5.38, 55.54], [0.02, 4.47, 53.05], [0.02, 1.83, 53.2], [2.07, 0.96, 51.8], [2.07, 5.44, 51.75], [2.07, 4.52, 49.27], [2.07, 1.88, 49.32], [0.02, 0.96, 47.97], [0.02, 5.44, 47.92], [0.01, 4.52, 45.44], [0.02, 1.88, 45.49], [2.07, 0.96, 44.14], [2.07, 5.44, 44.08], [2.07, 4.52, 41.6], [2.07, 1.88, 41.66], [0.02, 0.97, 40.3], [0.01, 5.45, 40.27], [0.01, 4.56, 37.8], [0.01, 1.86, 37.8], [2.06, 0.62, 36.8], [2.06, 5.23, 36.35]], "relaxed_positions_A": [[0.01, 2.37, 6.81], [2.06, 3.56, 8.31], [2.06, 1.19, 10.14], [0.0, 2.37, 11.98], [0.0, 0.0, 13.75], [2.06, 1.19, 16.74], [4.11, 2.37, 18.25], [0.0, 0.0, 20.06], [2.06, 1.19, 21.9], [0.0, 2.37, 23.67], [0.0, 0.0, 26.66], [2.06, 1.19, 28.17], [4.11, 2.35, 29.94], [4.11, 7.12, 31.89], [2.05, 1.23, 33.67], [2.06, 5.94, 6.81], [0.0, 7.12, 8.31], [0.01, 4.75, 10.14], [2.06, 5.94, 11.98], [2.06, 3.56, 13.75], [0.0, 4.75, 16.74], [2.06, 5.94, 18.25], [2.06, 3.56, 20.06], [0.0, 4.75, 21.9], [2.06, 5.94, 23.67], [2.06, 3.56, 26.66], [4.11, 4.75, 28.17], [2.06, 5.95, 30.07], [2.06, 3.6, 31.8], [4.11, 4.72, 33.57], [2.07, 3.98, 56.29], [2.07, 1.64, 57.21], [0.02, 0.96, 55.76], [0.01, 5.38, 55.56], [0.01, 4.47, 53.07], [0.01, 1.83, 53.22], [2.07, 0.96, 51.82], [2.07, 5.44, 51.77], [2.07, 4.52, 49.29], [2.07, 1.88, 49.35], [0.01, 0.96, 47.99], [0.01, 5.44, 47.94], [0.01, 4.52, 45.46], [0.01, 1.88, 45.51], [2.07, 0.96, 44.16], [2.07, 5.44, 44.1], [2.07, 4.52, 41.63], [2.07, 1.88, 41.68], [0.01, 0.97, 40.31], [0.01, 5.45, 40.29], [0.0, 4.56, 37.81], [0.01, 1.87, 37.82], [2.06, 0.63, 36.8], [2.06, 5.24, 36.37]], "largest_force_eV_per_A": 0.041}, "notes_on_the_results": {"warnings": ["The slab of Sb₂TeSe₂ carries a field, by which its levels are put 0.75 eV lower at the interface than in its middle. The values are less sure for that.", "In the slab of Sb₂TeSe₂, the elements' potentials have shifted from the bulk's by amounts that differ by 0.32 eV, and their mean places its edges.", "Spin–orbit coupling may close or invert Sb₂TeSe₂'s gap, so its edges may be out by a few tenths of an eV.", "In r²SCAN's narrower gaps the two crystals' bands overlap, so charge that passes between them may make the offsets too small.", "The comparison with measurements had no search of the whole zone, and took every spin–orbit shift from r²SCAN, so it doesn't test how the edges of Sb₂TeSe₂ are found here."], "why_null": "Values of bare_ionisation_energy_eV and bare_electron_affinity_eV that aren't known to be sound are left out."}, "run_times": ["structure search with the learned potential PET-MAD and D3 (54 atoms): 137 s on 16 vCPUs (AMD EPYC).", "r²SCAN+rVV10 potentials and edges of a bulk crystal in our DFT code, 2 runs (4 to 5 atoms): 6 s each on 16 vCPUs (AMD EPYC).", "HSE06 band edges of a bulk crystal in our DFT code, 2 runs (4 to 5 atoms): 21 to 26 s each on 16 vCPUs (Intel Xeon).", "r²SCAN+rVV10 relaxation of a slab in our DFT code, 3 runs (24 to 54 atoms): 40 to 139 s each on 16 vCPUs (Intel Xeon).", "r²SCAN+rVV10 single point of a slab in our DFT code, 3 runs (24 to 54 atoms): 13 to 141 s each on 16 vCPUs (AMD EPYC, Intel Xeon).", "HSE06 band edges of Sb₂TeSe₂, at listed points and over the zone, in our DFT code (5 atoms): 22 s on 16 vCPUs (Intel Xeon).", "HSE06 band edges of Sb₂TeSe₂ over the zone, without and with spin–orbit coupling, each started from r²SCAN, in our DFT code (5 atoms): 251 s on 16 vCPUs (Intel Xeon).", "HSE06 band edges of CdSe, at listed points and over the zone, in our DFT code (4 atoms): 12 s on 16 vCPUs (Intel Xeon)."]}